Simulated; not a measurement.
{"formula": "YP2", "space_group": "P2_1/c", "property": "Bader charges", "method": {"name": "r²SCAN, with Bader's analysis of the density", "program": "our DFT code", "known_error": "In our tests on over 100 crystals, our DFT code's and VASP's mean charges of an element differed by 0.01 e in the median, and by about 0.3 e at most, in perchlorates, where our DFT code's match a calculation with all the electrons."}, "notes": ["Sites are numbered by element in the order of the structure's list, and are given only where an element's atoms differ by 0.05 e or more.", "A Bader charge is not an oxidation state: in a salt it's usually smaller, and in an alloy it also counts how the atoms share the space.", "Our own script averages the atoms' charges, and gives any maximum of the density on a bond between two like atoms of a non-metal or metalloid to those atoms.", "Electrons between the atoms, as in an electride, count as an atom's unless the density has a maximum there."], "caution": "The crystal's structure or ground state is in some doubt; see the notes after the results.", "structure": {"cell": {"a": 3.89, "b": 6.443, "c": 9.852, "beta": 105.53}, "sites": [["Y", "4e", 0.0804, 0.1911, 0.3559], ["P", "4e", 0.2943, 0.6215, 0.4541], ["P", "4e", 0.4651, 0.1513, 0.6624]], "relaxed_in": "r²SCAN", "starting_structure": "a guess, made by putting other elements into another crystal's structure, and relaxing or resizing it with learned potentials"}, "values": {"mean_charges_e": {"Y": 1.81, "P": -0.9}, "charges_of_unlike_sites_e": {"P1": -0.66, "P2": -1.15}, "mean_basin_volumes_Å3": {"Y": 14.7, "P": 22.4}}, "ground_state": {"method": "r²SCAN", "program": "our DFT code", "energy_above_hull_meV_per_atom": 55, "magnetic_order": "none"}, "notes_on_the_results": {"notes": ["The remaining notes are on the crystal's structure and ground state.", "Learned potentials relaxed some other structures of this formula and put them higher, and DFT didn't calculate them, so one may still be lower.", "The ground state's bands, in r²SCAN, touch or overlap only slightly, and that functional can close a real gap."]}, "run_times": {"this_property": ["Our DFT code, r²SCAN single point with Bader charges (12 atoms, 396 k-points): 11 s on 16 vCPUs (AMD EPYC)."]}}